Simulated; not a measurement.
{"formula": "NaTa2Te4", "space_group": "C2/m", "property": "orbital make-up of the electronic states", "method": {"name": "r²SCAN+rVV10, with Löwdin's projections of the states", "program": "our DFT code", "known_error": "In our tests on 61 crystals, our DFT code and VASP agreed within 0.05 eV on a centre and 1 point on a share nine times in ten, but another choice of orbitals often changes a share by 10 to 60% of itself, and typically moves a centre by 0.1 eV, or by 0.3 for an early metal's d and 0.7 for a metal's p."}, "notes": ["Our DFT code projects the states on free atoms' orbitals, made orthogonal by Löwdin's method, and our own script averages over energy, so counts and shares are approximate.", "A shell's centre is the mean energy of the middle 80% of its filled states, over all its element's atoms, and its marks are the means around their 10% and 90% points. Its count includes its share of the bonds, so a formally empty shell has one too.", "Energies are from the Fermi level, and states are counted down to −17 eV. A shell may have gaps between its marks, so its centre is a mean and needn't be a level. Weight in a distant band can pull a mark far out, and the centre too.", "Densities of states are of both spins, and are converged to about 5%, except beside narrow peaks and in dips. Those at the Fermi level are averaged over about 0.1 eV, so beside a steep edge they take in its tail.", "The rest of the states lies in shells that aren't named, such as most elements' outer s, or in no orbital, as between the atoms. Most metals' empty p shells aren't projected on, so their neighbours' counts and shares take in part of that weight.", "These states are calculated without spin–orbit coupling, which would split Ta 5d and Te 5p."], "structure": {"cell": {"a": 16.602, "b": 3.597, "c": 6.644, "beta": 108.91}, "sites": [["Na", "2a", 0, 0, 0], ["Ta", "4i", 0.2542, 0, 0.3202], ["Te", "4i", 0.1178, 0, 0.478], ["Te", "4i", 0.3432, 0, 1.0058]], "relaxed_in": "r²SCAN+rVV10", "starting_structure": "a guess, made by putting other elements into another crystal's structure, and relaxing or resizing it with learned potentials"}, "values": {"filled_shells": {"Ta 5d": {"electrons_per_atom": 4.1, "centre_eV": -2.17, "lower_mark_eV": null, "upper_mark_eV": -0.3}, "Te 5s": {"electrons_per_atom": 1.8, "centre_eV": -11.27, "lower_mark_eV": -12.2, "upper_mark_eV": -7.9}, "Te 5p": {"electrons_per_atom": 4.4, "centre_eV": -2.9, "lower_mark_eV": -5.0, "upper_mark_eV": -1.0}}, "states_at_the_fermi_level_per_eV_per_atom": 0.37, "mean_states_per_eV_per_atom_in_ranges_from_the_fermi_level": {"−1.5 to 0 eV": 0.64, "−0.3 to 0 eV": 0.58, "0 to 0.3 eV": 0.25, "0 to 1.5 eV": 0.22}, "shares_at_the_fermi_level_percent": {"Ta 5d": 64, "Te 5p": 32, "Te 5s": 1, "the rest": 4}, "states_at_the_fermi_level_per_eV_per_atom_of_its_element": {"Ta 5d": 0.83, "Te 5s": 0.006, "Te 5p": 0.21}}, "ground_state": {"method": "r²SCAN+rVV10", "program": "our DFT code", "energy_above_hull_meV_per_atom": 0, "magnetic_order": "none"}, "notes_on_the_results": {"notes": ["Part of Ta 5d lies far down, among the s bands, which pull its lower mark down to −6.7 eV, so that isn't given as a value.", "Within 1.5 eV of the Fermi level the density of states, per eV and atom and averaged over about 0.1 eV, is highest (0.89) at −0.50 eV. It stays above half of that from −0.93 to −0.08 eV. Within 1.5 eV of the Fermi level it is lowest (0.13) at +0.55 eV."]}, "run_times": {"this_property": ["Our DFT code, r²SCAN+rVV10 single point with density of states (7 atoms, 600 k-points, 3,971-point k-mesh for the density of states): 75 s on 16 vCPUs (Intel Xeon)."]}}